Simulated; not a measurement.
{"material": "P6₃/mmc Al₅C₃N(0001) on P6₃/mmc WS₂(0001)", "family": "junctions of semiconductors and insulators", "design": {"substrate": "WS2", "film": "Al5C3N", "fit": 1}, "method": "One abrupt interface between two stoichiometric slabs in vacuum, at 0 K, with the film strained to the substrate. Indices are on the axes of each space group's standard setting. Each crystal was relaxed beforehand in r²SCAN+rVV10 in VASP. The learned potential PET-MAD ranked its faces and endings, and with D3 chose the arrangement, and but for magnetic metals and some other magnets set the film's thinning and inner displacements and each slab's far face, which DFT holds as they are. r²SCAN+rVV10 in our DFT code (PAW, 480 eV, dipole correction) relaxed up to 6 Å on each side of the interface, and the same atoms of each slab alone, for up to three pairs of endings. The values are those of the pair with the highest work of separation less the cost of its two cuts, which is the potential's less what the bare slabs gain in DFT. Band edges are those of the unstrained bulk crystals in HSE06, plus any spin–orbit shift from r²SCAN in VASP, lined up by the atoms' potentials in each slab's middle, and followed to the interface along any field there.", "check_against_measurements": {"summary": "The valence offsets were compared with published measurements on 103 pairs, whatever face was measured, and the conduction offsets on 40, many of them derived from measured gaps. They were 0.91 and 0.93 eV off (root mean square). Half of the valence offsets were within 0.38 eV, but 19 missed by over 1 eV, and the worst by 3.9 eV. Sorted afterwards, those with a face that is said to be made neutral by a partly filled plane, or with a warning of a field, did no better than predicting no change, and those with a gap of over 6 eV were about 1.2 eV off. The work and the dipole are unchecked. About a fifth of the library was added after this comparison: most of its magnets, ordered alloys and semimetals, every crystal of over 24 atoms, and those with Pr, Nd or a noble gas.", "properties": {"valence offset": {"bar": "missed, with a mean error in a change of 0.92 eV, against a bar of 0.35 and 1.76 for predicting no change", "least_change_taken_as_resolved": "0.95 eV"}, "conduction offset": {"bar": "missed, with a mean error in a change of 0.70 eV, against a bar of 0.35 and 1.42 for predicting no change", "least_change_taken_as_resolved": "0.95 eV"}}}, "warnings": ["Nothing tests how far the two crystals would react in time, or whether this interface could be grown. Other faces, endings or oxygen contents can give very different values."], "caution": "Some of these results are doubtful; see the notes after them.", "substrate": {"formula": "WS2", "space_group": "P6_3/mmc", "lattice_lengths_A": [3.167, 3.167, 12.419], "face": "(0001)", "cells_in_the_ending": 1, "outer_planes_before_relaxing": "S, W at 1.6 Å", "on_the_relaxed_bare_face": "each element's outermost atom lies at a depth of 0.0 Å for S and 1.6 Å for W", "hse06_gap_eV": 1.5, "r2scan_rvv10_gap_without_spin_orbit_coupling_eV": 1.11, "spin_orbit_coupling_included": true, "bare_ionisation_energy_eV": 5.45, "bare_electron_affinity_eV": 3.95}, "film": {"formula": "Al5C3N", "space_group": "P6_3/mmc", "lattice_lengths_A": [3.322, 3.322, 20.757], "face": "(0001)", "cells_in_the_ending": 1, "outer_planes_before_relaxing": "AlC, Al at 2.2 Å", "on_the_relaxed_bare_face": "each element's outermost atom lies at a depth of 0.0 Å for Al, 0.3 Å for C and 8.5 Å for N", "note": "The lattice lengths are the unstrained crystal's, and the bare levels the strained film's.", "hse06_gap_eV": 2.3, "r2scan_rvv10_gap_without_spin_orbit_coupling_eV": 1.8, "spin_orbit_coupling_included": false, "bare_ionisation_energy_eV": 4.15, "bare_electron_affinity_eV": 1.85}, "fit": "1 cell of Al₅C₃N(0001) on 1 of WS₂(0001), with [2-1-10] along [11-20], in 8.7 Å² and 30 atoms; the film is strained by −4.7% and −4.7% in the plane and +2.0% along its normal", "values": {"valence_offset_eV": 0.59, "conduction_offset_eV": 1.38, "work_of_separation_J_per_m2": 0.67, "shortest_distance_across_A": 2.65, "interface_dipole_eV": -0.72, "alignment": "staggered (type II), with the lower conduction edge in WS₂ and the higher valence edge in Al₅C₃N"}, "standard_errors": {"valence_offset_eV": 0.2, "conduction_offset_eV": 0.2, "interface_dipole_eV": 0.2}, "definitions": {"valence_offset_eV": "The film's valence edge less the substrate's.", "conduction_offset_eV": "The film's conduction edge less the substrate's.", "work_of_separation_J_per_m2": "The energy to part the interface into two relaxed slabs, with the film still strained.", "shortest_distance_across_A": "The shortest distance between an atom of the substrate and one of the film.", "interface_dipole_eV": "How far joining raises the film's levels against the substrate's, from where a common vacuum level puts them.", "standard_errors": "Rough allowances for tied endings, a field in a slab, charge in r²SCAN's bands or a semimetal's gap on the k-mesh. They aren't statistical, and leave out the method's own error."}, "search": ["the learned potential PET-MAD, with D3's dispersion, relaxed 32 placings of 2 pairs of endings, and has a work of separation of 1.02 J/m² for this one", "WS₂ ends, before relaxing and in one cell of its face, in S, W at 1.6 Å", "Al₅C₃N ends, before relaxing and in one cell of its face, in AlC, Al at 2.2 Å"], "other_endings": ["in the same DFT with Al₅C₃N ending in AlN, AlC at 2.1 Å, which ranks 0.16 J/m² behind: valence offset +0.74 eV, conduction offset +1.53 eV, dipole −0.06 eV and work of separation 0.52 J/m², with a bare ionisation energy of 4.66 eV for Al₅C₃N and Al–S nearest across (its joined cell's furthest atom, of S, moved 0.08 Å; less sure, for a rearranged bare slab)"], "bonding": "shortest distance across 2.65 Å (Al–S, the film's atom first); contacts within 1.17 times their covalent radii and 0.7 Å of both atoms' shortest: none", "structure": {"cell_A": [[3.167, 0.0, 0.0], [-1.584, 2.743, 0.0], [0.0, 0.0, 57.6]], "symbols": "S W S S W S S W S S W S Al N Al C Al C Al C Al Al N Al C Al C Al C Al", "substrate_atoms": 12, "positions_from_the_learned_potential_A": [[1.58, 0.91, 7.05], [-0.0, 1.83, 8.61], [1.58, 0.91, 10.17], [-0.0, 1.83, 13.23], [1.58, 0.91, 14.79], [-0.0, 1.83, 16.35], [1.58, 0.91, 19.44], [-0.0, 1.83, 21.0], [1.58, 0.91, 22.56], [1.57, 2.73, 25.57], [-0.01, 1.81, 27.14], [1.58, 2.73, 28.69], [1.57, 0.9, 50.41], [1.57, 2.73, 50.55], [1.56, 2.73, 48.47], [1.56, 0.9, 48.11], [1.56, 0.91, 46.21], [1.56, 2.74, 45.2], [-0.02, 1.82, 44.2], [-0.02, 1.82, 42.29], [1.56, 2.74, 41.96], [-0.02, 1.82, 39.91], [1.56, 2.73, 39.91], [1.56, 2.74, 37.86], [-0.02, 1.82, 37.54], [-0.02, 1.81, 35.62], [1.56, 2.73, 34.65], [1.56, 0.9, 33.61], [1.55, 0.9, 31.7], [1.56, 2.73, 31.32]], "relaxed_positions_A": [[1.58, 0.91, 7.05], [-0.0, 1.83, 8.61], [1.58, 0.91, 10.17], [0.0, 1.83, 13.23], [1.58, 0.91, 14.79], [0.0, 1.83, 16.35], [1.58, 0.91, 19.44], [0.0, 1.83, 21.0], [1.58, 0.91, 22.56], [1.57, 2.73, 25.61], [-0.01, 1.82, 27.17], [1.57, 2.73, 28.73], [1.57, 0.9, 50.47], [1.57, 2.73, 50.61], [1.57, 2.73, 48.53], [1.57, 0.9, 48.18], [1.57, 0.9, 46.27], [1.57, 2.73, 45.27], [-0.02, 1.82, 44.26], [-0.02, 1.82, 42.35], [1.57, 2.73, 42.02], [-0.02, 1.81, 39.97], [1.57, 2.73, 39.98], [1.56, 2.73, 37.93], [-0.02, 1.82, 37.6], [-0.02, 1.82, 35.69], [1.57, 2.73, 34.68], [1.57, 0.9, 33.67], [1.56, 0.9, 31.75], [1.56, 2.73, 31.38]], "largest_force_eV_per_A": 0.014}, "notes_on_the_results": {"warnings": ["In the slab of Al₅C₃N, the elements' potentials have shifted from the bulk's by amounts that differ by 0.70 eV, and their mean places its edges.", "In r²SCAN's narrower gaps the two crystals' bands overlap, so charge that passes between them may make the offsets too small.", "The joined cell has rearranged, moving an atom of W in WS₂ by 1.8 Å, and another search could end elsewhere.", "Alone, the slab of WS₂ has rearranged, moving an atom of S by 1.8 Å, much as in the joined cell. Its bare levels are that slab's, and the work is measured against it."]}, "run_times": ["structure search with the learned potential PET-MAD and D3 (30 atoms): 90 s on 16 vCPUs (AMD EPYC).", "r²SCAN+rVV10 potentials and edges of a bulk crystal in our DFT code, 2 runs (6 to 18 atoms): 7 to 10 s each on 16 vCPUs (AMD EPYC).", "HSE06 band edges of a bulk crystal in our DFT code, 2 runs (6 to 18 atoms): 8 to 10 s each on 16 vCPUs (AMD EPYC).", "r²SCAN+rVV10 relaxation of a slab in our DFT code, 5 runs (12 to 30 atoms): 26 to 115 s each on 16 vCPUs (Intel Xeon).", "r²SCAN+rVV10 single point of a slab in our DFT code, 5 runs (12 to 30 atoms): 11 to 53 s each on 16 vCPUs (Intel Xeon)."]}